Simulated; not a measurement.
{"property": "local vibrational modes of a defect", "host": "bixbyite In₂O₃", "formula": "In2O3", "defect": "Mo on a site of In paired with N on a site of O", "symbol": "Mo_In–N_O", "charge": "+1", "space_group_of_the_host": "Ia-3", "series": ["Local modes of N on a site of O paired with another defect, in bixbyite In₂O₃", "Local modes of Mo_In–N_O in bixbyite In₂O₃, by charge", "Local modes of Mo_In–N_O(+1) across hosts"], "method": "Every value is calculated by DFT, and not measured, in the plane-wave PAW program VASP 6.6.1, and is in the meta-GGA r²SCAN unless it's under another method's name. The cell has 80 sites, on the lattice of r²SCAN in our DFT code, with one mean-value k-point, a cutoff of 500 eV and the PAW files In_d, Mo_sv_GW, N_GW_new and O_GW_new. Its charge has a uniform background, and its forces no correction for that. Each run began with a rough one in PBEsol, from neutral atoms, whose mismatch in charge can set off a BRMIX warning there. The form and spin that it starts from were the lowest at this charge in HSE06, in a search of many sites, shapes and spins in our DFT code, on an earlier build, in which this charge is stable for some Fermi levels. That leaves out states whose carrier spreads into the host's bands. Such a search misses a lower form in about 4% of cases. r²SCAN relaxed that start, and moved the light atom (N#1) by ±0.02 Å along three axes. The other force constants began as the perfect supercell's in r²SCAN, with guessed springs for new bonds. Those that a local mode needs were then calculated, by further moves along it, until at least 95% of it lay along calculated moves. That analysis is by our own code. To compare methods, the screened hybrid HSE06 and the GGAs PBEsol and RPBE were each set to relax the defect in that cell, and to move it there along the highest of those modes, up to three (only the highest of a degenerate set), allowing for a small change in their shape. All keep that one lattice. Each method's own would change its values. There is no dispersion term, spin–orbit coupling, temperature or zero-point expansion of the lattice.", "lab_check": "For modes of heavier atoms, r²SCAN passed a check against 45 measured lines in semiconductors, with none in an oxide. It found no mode for one. Its harmonic values of the rest were 2.0% off on average and 9% at worst, and its changes between defects in one host were 8% off, with the right sign in 269 of the 270 that were over 3%. HSE06 was about 2% off, and PBEsol and RPBE 3 to 4% too low. Over both H and heavier atoms, 45 isotope shifts were 4.6% off. Most of the measured lines were read in abstracts, reviews and tables, and no mode in a gap of the host's bands was among them.", "known_error": "In 95 defects in oxides, nitrides and other crystals with wide gaps, a cell of about twice this size changed local modes by 0.5% on average and 2.6% at most, but for one that relaxed otherwise. A 2×2×2 k-mesh changed those of about 120 defects by 0.2% on average and 3% at most. Harder PAW files at 950 eV changed 115 defects' modes by 0.5% on average and 7% at most. Moving every atom changed three defects' by at most 0.2%. A mode near a band's edge can count as local in one cell and not in another, and one can be missed if it's weakly localised, above all in a gap, or if it lies mostly on a displaced neighbour. Under 1,000 cm⁻¹ HSE06's values, which come from its forces, are now and then rough. ", "definitions": "A local mode here lies outside the perfect crystal's phonon bands (over 1% above their top, or in a gap and 2.5% clear of them), and has at least 30% of its kinetic energy on the light atoms and their neighbours. The defect's other atoms may have modes of their own, which are given apart, and only where they were calculated and lie over 2% above the bands. The point group is that of the atoms within about 3 Å of the defect, to 0.05 Å. Modes that it makes degenerate are given as one, at their mean, since the cell's shape and its k-points can split them, and can lower the point group too. Wavenumbers are harmonic unless they're called anharmonic, and are for each element's commonest isotope. Whether a mode shows in infrared absorption or Raman scattering isn't calculated. A light atom's force constants and own wavenumbers are with every other atom held, along its three principal axes, and aren't lines of a spectrum. Its quartiles are those of the wavenumbers among which its kinetic energy along that axis is shared once all atoms move. Inside the host's bands these are rough, since they rest mostly on the perfect crystal's force constants, and are no sharp lines. A small v is a vacancy.", "notes": ["The perfect host's force constants were calculated with the PAW file In_d_GW in place of In_d.", "In the search this charge was not stable in r²SCAN, so it may not occur in equilibrium.", "PBEsol has no values, as by our test it relaxed to another structure, or put the unpaired electrons elsewhere."], "structure_in_r²SCAN": {"shape": "One N lies 0.36 Å from a 4-fold site of O, with 1 Mo at 1.78 Å, 3 In at 2.24 to 2.44 Å and 3 O at 2.67 to 2.90 Å. One Mo lies on a 6-fold site of In, with 1 N at 1.78 Å and 5 O at 1.99 to 2.21 Å. Those two atoms are 1.78 Å apart.", "point_group": "C1", "atoms_Å": {"N#1": "0.000 0.000 0.000", "Mo#2": "0.538 1.105 1.289", "In#3": "0.892 -1.708 -1.151", "In#4": "-1.700 1.208 -1.145", "In#5": "-1.706 -1.364 1.087", "O#6": "-0.705 -0.201 2.572", "O#7": "-0.681 2.581 0.225", "O#8": "1.982 2.123 0.342"}, "largest_force_left_eV/Å": 0.01}, "electrons_in_r²SCAN": {"net_spin_μB": 1, "moments_in_the_atoms'_spheres_μB": {"N#1": -0.07, "Mo#2": 0.77}, "least_gap_within_one_spin_at_the_k_point_eV": 0.8, "energies_of_other_net_spins_above_it_unrelaxed_eV": {"3 μB": 2.61}}, "top_of_the_host's_phonon_bands_in_r²SCAN": "628 cm⁻¹, from the force constants of a perfect cell of 160 sites. Those lack the long-range field of the longest longitudinal optical waves, which may lie higher, or in a gap. Without that field a gap among the optical bands can also close, and a mode in it then isn't listed.", "local_modes": [{"r²SCAN_wavenumber_cm⁻¹": 867, "degeneracy": 1, "lies": "38% above the host's phonon bands", "motion": "It mainly stretches Mo#2–N#1.", "shares_of_its_kinetic_energy": {"N#1": 0.85, "Mo#2": 0.08}, "moves_for_a_longest_of_1": {"N#1": "-0.20 -0.68 -0.71", "Mo#2": "0.03 0.07 0.08", "O#6": "-0.04 -0.05 0.00", "O#7": "-0.04 0.03 -0.05", "O#8": "0.08 0.05 -0.06"}, "changes_of_bonds_with_those_moves": {"N#1–Mo#2": 1.11, "N#1–In#3": -0.8, "N#1–In#4": -0.13, "N#1–In#5": -0.19, "N#1–O#6": 0.6, "N#1–O#7": 0.69}, "direction_of_N#1's_move": "11° from a ⟨110⟩ direction", "isotopes_in_r²SCAN": [{"change": "¹⁵N in place of ¹⁴N at N#1", "wavenumber_cm⁻¹": 843, "shift_cm⁻¹": -24.8}], "by_method_cm⁻¹": {"r²SCAN": 867, "HSE06": 912, "RPBE": 833}, "methods'_range_as_%_of_their_mean": 9.1}, {"r²SCAN_wavenumber_cm⁻¹": 273, "degeneracy": 1, "lies": "in the gap between the host's phonon bands, from 259 to 290 cm⁻¹, but so near them that the longest longitudinal optical waves, which the cell lacks, may reach it", "shares_of_its_kinetic_energy": {"N#1": 0.14, "Mo#2": 0.14, "O#8": 0.09, "In#5": 0.03}, "moves_for_a_longest_of_1": {"N#1": "0.45 0.58 -0.68", "Mo#2": "-0.12 -0.31 0.18", "In#3": "-0.09 0.00 0.07", "In#4": "-0.03 -0.06 0.02", "In#5": "0.13 0.09 0.03", "O#6": "0.18 0.07 -0.28", "O#7": "-0.08 -0.05 0.03", "O#8": "0.11 0.24 0.69"}, "changes_of_bonds_with_those_moves": {"N#1–In#3": -0.16, "N#1–In#4": -0.31, "N#1–In#5": 0.82, "N#1–O#6": 0.5, "N#1–O#7": -0.41}, "isotopes_in_r²SCAN": [{"change": "¹⁵N in place of ¹⁴N at N#1", "wavenumber_cm⁻¹": 271, "shift_cm⁻¹": -1.3}], "by_method_cm⁻¹": {"r²SCAN": 273, "HSE06": 271, "RPBE": 272}, "methods'_range_as_%_of_their_mean": 0.4}], "light_atoms_in_r²SCAN": [{"atom": "N#1", "neighbours_Å": {"Mo#2": 1.781, "In#3": 2.245, "In#4": 2.379, "In#5": 2.439, "O#6": 2.675, "O#7": 2.679}, "principal_axes": [{"axis": "-0.18 -0.68 -0.71", "force_constant_eV/Å²": 33.7, "own_wavenumber_cm⁻¹": 809, "quartiles_cm⁻¹": [870, 870, 870]}, {"axis": "-0.95 0.31 -0.06", "force_constant_eV/Å²": 7.84, "own_wavenumber_cm⁻¹": 390, "quartiles_cm⁻¹": [300, 360, 450]}, {"axis": "-0.26 -0.67 0.70", "force_constant_eV/Å²": 6.42, "own_wavenumber_cm⁻¹": 353, "quartiles_cm⁻¹": [260, 310, 410]}]}], "bonds_by_method_Å": {"N#1–Mo#2": {"r²SCAN": 1.781, "HSE06": 1.757, "RPBE": 1.792}}, "host_crystal": {"primitive_cell_Å": ["5.0785 5.0785 5.0785", "5.0785 -5.0785 -5.0785", "-5.0785 5.0785 -5.0785"], "supercell_matrices": {"80 sites": [[1, 0, 1], [0, 1, 1], [-1, -1, 0]]}}, "run_times": ["r²SCAN relaxation, force constants and local modes, in VASP, in the small cell (80 atoms): 5,249 s on 16 vCPUs (AMD EPYC).", "HSE06 relaxation and displacements, in VASP, in the small cell (80 atoms): 27,061 s on 32 vCPUs (AMD EPYC).", "PBEsol relaxation and displacements, in VASP, in the small cell (80 atoms): 1,686 s on 16 vCPUs (Intel Xeon).", "RPBE relaxation and displacements, in VASP, in the small cell (80 atoms): 746 s on 16 vCPUs (AMD EPYC).", "r²SCAN single point at another spin, in VASP, in the small cell (80 atoms): 375 s on 16 vCPUs (AMD EPYC)."]}